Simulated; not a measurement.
{"material": "Pca2₁ HfO₂(100) on P-1 CaGe₂O₅(100)", "family": "junctions of semiconductors and insulators", "design": {"substrate": "CaGe2O5", "film": "HfO2 Pca2_1", "fit": 1}, "method": "One abrupt interface between two stoichiometric slabs in vacuum, at 0 K, with the film strained to the substrate. Indices are on the axes of each space group's standard setting. Each crystal was relaxed beforehand in r²SCAN+rVV10 in VASP. The learned potential PET-MAD ranked its faces and endings, and with D3 chose the arrangement, and but for magnetic metals and some other magnets set the film's thinning and inner displacements and each slab's far face, which DFT holds as they are. r²SCAN+rVV10 in our DFT code (PAW, 480 eV, dipole correction) relaxed up to 6 Å on each side of the interface, and the same atoms of each slab alone, for up to three pairs of endings. The values are those of the pair with the highest work of separation less the cost of its two cuts, which is the potential's less what the bare slabs gain in DFT. Band edges are those of the unstrained bulk crystals in HSE06, plus any spin–orbit shift from r²SCAN in VASP, lined up by the atoms' potentials in each slab's middle, and followed to the interface along any field there.", "check_against_measurements": {"summary": "The valence offsets were compared with published measurements on 103 pairs, whatever face was measured, and the conduction offsets on 40, many of them derived from measured gaps. They were 0.91 and 0.93 eV off (root mean square). Half of the valence offsets were within 0.38 eV, but 19 missed by over 1 eV, and the worst by 3.9 eV. Sorted afterwards, those with a face that is said to be made neutral by a partly filled plane, or with a warning of a field, did no better than predicting no change, and those with a gap of over 6 eV were about 1.2 eV off. The work and the dipole are unchecked. About a fifth of the library was added after this comparison: most of its magnets, ordered alloys and semimetals, every crystal of over 24 atoms, and those with Pr, Nd or a noble gas.", "properties": {"valence offset": {"bar": "missed, with a mean error in a change of 0.92 eV, against a bar of 0.35 and 1.76 for predicting no change", "least_change_taken_as_resolved": "0.95 eV"}, "conduction offset": {"bar": "missed, with a mean error in a change of 0.70 eV, against a bar of 0.35 and 1.42 for predicting no change", "least_change_taken_as_resolved": "0.95 eV"}}}, "warnings": ["Nothing tests how far the two crystals would react in time, or whether this interface could be grown. Other faces, endings or oxygen contents can give very different values."], "caution": "Some of these results are doubtful; see the notes after them.", "substrate": {"formula": "CaGe2O5", "space_group": "P-1", "lattice_lengths_A": [5.413, 5.526, 6.858], "face": "(100)", "cells_in_the_ending": 1, "outer_planes_before_relaxing": "O, CaGeO at 1.5 Å, O at 1.8 Å, O₂ at 2.7 Å", "on_the_relaxed_bare_face": "each element's outermost atom lies at a depth of 0.0 Å for O, 1.0 Å for Ca and 1.2 Å for Ge", "hse06_gap_eV": 4.67, "r2scan_rvv10_gap_without_spin_orbit_coupling_eV": 3.48, "spin_orbit_coupling_included": true, "bare_ionisation_energy_eV": 8.71, "bare_electron_affinity_eV": 4.04}, "film": {"formula": "HfO2", "space_group": "Pca2_1", "lattice_lengths_A": [5.223, 5.015, 5.037], "face": "(100)", "cells_in_the_ending": 1, "outer_planes_before_relaxing": "O, O at 0.5 Å, Hf at 1.1 Å, Hf at 1.4 Å (the cut goes through a plane of O₂, and leaves it partly filled, with O)", "on_the_relaxed_bare_face": "each element's outermost atom lies at a depth of 0.0 Å for O and 1.0 Å for Hf", "note": "The lattice lengths are the unstrained crystal's, and the bare levels the strained film's.", "hse06_gap_eV": 6.04, "r2scan_rvv10_gap_without_spin_orbit_coupling_eV": 4.95, "spin_orbit_coupling_included": true, "bare_ionisation_energy_eV": 8.94, "bare_electron_affinity_eV": 2.9}, "fit": "3 cells of HfO₂(100) on 2 of CaGe₂O₅(100), with [011] along [001], in 73.2 Å² and 254 atoms; the film is strained by +1.5% and −4.8% in the plane and +1.8% along its normal", "values": {"valence_offset_eV": 0.14, "conduction_offset_eV": 1.51, "work_of_separation_J_per_m2": 1.32, "shortest_distance_across_A": 1.88, "interface_dipole_eV": 0.37, "alignment": "between types I and II, as the two valence edges are nearly level"}, "standard_errors": {}, "definitions": {"valence_offset_eV": "The film's valence edge less the substrate's.", "conduction_offset_eV": "The film's conduction edge less the substrate's.", "work_of_separation_J_per_m2": "The energy to part the interface into two relaxed slabs, with the film still strained.", "shortest_distance_across_A": "The shortest distance between an atom of the substrate and one of the film.", "interface_dipole_eV": "How far joining raises the film's levels against the substrate's, from where a common vacuum level puts them."}, "search": ["the learned potential PET-MAD, with D3's dispersion, relaxed 48 placings of 3 pairs of endings, and has a work of separation of 1.32 J/m² for this one", "CaGe₂O₅ ends, before relaxing and in one cell of its face, in O, CaGeO at 1.5 Å, O at 1.8 Å, O₂ at 2.7 Å", "HfO₂ ends, before relaxing and in one cell of its face, in O, O at 0.5 Å, Hf at 1.1 Å, Hf at 1.4 Å (the cut goes through a plane of O₂, and leaves it partly filled, with O)"], "other_endings": ["in the same DFT with CaGe₂O₅ ending in GeO₂, O₂ at 1.2 Å, Ge₂ at 1.5 Å, O₂ at 1.9 Å, which ranks 0.44 J/m² behind: valence offset +0.22 eV, conduction offset +1.60 eV, dipole −0.67 eV and work of separation 1.04 J/m², with a bare ionisation energy of 9.84 eV for CaGe₂O₅ and O–Ge nearest across (its joined cell's furthest atom, of O, moved 1.69 Å; less sure, for a rearranged joined cell)", "in the same DFT with CaGe₂O₅ ending in CaO, CaO at 1.5 Å, GeO₂ at 1.8 Å, O₂ at 2.9 Å, which ranks 0.60 J/m² behind: valence offset −1.31 eV, conduction offset +0.06 eV, dipole +2.31 eV and work of separation 0.89 J/m², with a bare ionisation energy of 5.32 eV for CaGe₂O₅ and Hf–O nearest across (its joined cell's furthest atom, of O, moved 1.06 Å)"], "bonding": "shortest distance across 1.88 Å (O–Ge, the film's atom first); contacts within 1.17 times their covalent radii and 0.7 Å of both atoms' shortest: O–Ge 1.4 per nm² at 1.88 Å, Hf–O 4.1 per nm² at 2.05–2.20 Å, O–Ca 4.1 per nm² at 2.27–2.52 Å", "structure": {"cell_A": [[-1.765, 6.627, 0.0], [-11.051, 0.0, 0.0], [0.0, 0.0, 53.76]], "symbols": "O Ca Ge O O O O Ge Ge O O O O Ge Ca O O Ca Ge O O O O Ge Ge O O O O Ge Ca O O Ca Ge O O O O Ge Ge O O O O Ge Ca O O Ca Ge O O O O Ge Ge O O O O Ge Ca O O Ca Ge O O O O Ge Ge O O O O Ge Ca O O Ca Ge O O O O Ge Ge O O O O Ge Ca O O Ca Ge O O O O Ge Ge O O O O Ge Ca O O Ca Ge O O O O Ge Ge O O O O Ge Ca O O O Hf Hf O O O O Hf Hf O O O O Hf Hf O O O O Hf Hf O O O O Hf Hf O O O O Hf Hf O O O O Hf Hf O O O O Hf Hf O O O O Hf Hf O O O O Hf Hf O O O O Hf Hf O O O O Hf Hf O O O O Hf Hf O O O O Hf Hf O O O O Hf Hf O O O O Hf Hf O O O O Hf Hf O O O O Hf Hf O O O O Hf Hf O O O O Hf Hf O O O O Hf Hf O O", "substrate_atoms": 128, "positions_from_the_learned_potential_A": [[-3.09, 0.92, 7.19], [-3.66, 2.8, 8.26], [-4.53, 6.35, 8.35], [-3.13, 5.21, 8.35], [-5.78, 5.15, 8.68], [-2.54, 0.82, 9.78], [-1.78, 3.25, 9.39], [-1.05, 1.82, 10.15], [-1.8, 5.15, 9.68], [-5.5, 0.38, 10.0], [-4.85, 2.69, 10.35], [-3.17, 4.96, 11.12], [-6.13, 5.05, 11.37], [-4.67, 4.09, 11.42], [-3.84, 0.79, 11.59], [-1.59, 2.13, 11.86], [-4.35, 3.32, 13.01], [-2.13, 4.5, 13.2], [-1.21, 1.3, 13.34], [-5.3, 0.31, 13.39], [-2.62, 0.29, 13.6], [-1.07, 2.62, 14.49], [-5.87, 5.02, 14.53], [-4.94, 3.5, 14.88], [-4.05, 0.18, 14.88], [-4.0, 1.97, 15.22], [-3.27, 4.38, 15.26], [-5.49, 0.08, 16.15], [-2.81, 0.06, 16.36], [-3.14, 5.69, 16.41], [-2.22, 2.5, 16.55], [-5.52, 3.67, 16.74], [-2.76, 4.89, 17.94], [-6.07, 6.06, 18.13], [-5.15, 2.87, 18.27], [-3.71, 1.87, 18.32], [-1.03, 1.86, 18.53], [-5.01, 4.18, 19.43], [-4.28, 6.58, 19.47], [-3.35, 5.06, 19.81], [-2.47, 1.75, 19.81], [-2.42, 3.54, 20.15], [-1.69, 5.94, 20.19], [-3.9, 1.64, 21.09], [-1.22, 1.63, 21.3], [-5.31, 0.63, 21.35], [-6.16, 4.06, 21.49], [-3.94, 5.21, 21.72], [-6.65, 6.51, 22.87], [-2.7, 1.09, 23.12], [-3.59, 4.42, 23.29], [-2.14, 3.44, 23.26], [-5.09, 3.55, 23.58], [-3.41, 5.76, 24.44], [-1.0, 1.43, 24.55], [-5.55, 0.13, 24.55], [-6.54, 3.47, 24.94], [-6.59, 5.31, 25.27], [-4.01, 1.03, 25.18], [-2.47, 3.28, 25.86], [-5.22, 3.54, 26.29], [-3.88, 2.42, 26.28], [-4.78, 5.94, 26.6], [-3.66, 1.62, 27.84], [-8.61, 0.92, 7.19], [-9.19, 2.8, 8.26], [-10.05, 6.35, 8.35], [-8.65, 5.21, 8.35], [-11.3, 5.15, 8.68], [-8.07, 0.82, 9.78], [-7.31, 3.25, 9.39], [-6.57, 1.82, 10.15], [-7.33, 5.15, 9.68], [-11.02, 0.38, 10.0], [-10.37, 2.69, 10.35], [-8.7, 4.96, 11.12], [-11.66, 5.05, 11.37], [-10.19, 4.09, 11.42], [-9.37, 0.79, 11.59], [-7.12, 2.13, 11.86], [-9.87, 3.32, 13.01], [-7.66, 4.5, 13.2], [-6.74, 1.3, 13.34], [-10.82, 0.31, 13.39], [-8.14, 0.29, 13.6], [-6.6, 2.62, 14.49], [-11.39, 5.02, 14.53], [-10.46, 3.5, 14.88], [-9.58, 0.18, 14.88], [-9.53, 1.97, 15.22], [-8.8, 4.38, 15.26], [-11.02, 0.08, 16.15], [-8.33, 0.06, 16.36], [-8.66, 5.69, 16.41], [-7.74, 2.5, 16.55], [-11.05, 3.67, 16.74], [-8.29, 4.89, 17.94], [-11.6, 6.06, 18.13], [-10.68, 2.87, 18.27], [-9.24, 1.87, 18.32], [-6.56, 1.86, 18.53], [-10.54, 4.18, 19.43], [-9.81, 6.58, 19.47], [-8.88, 5.06, 19.81], [-7.99, 1.75, 19.81], [-7.94, 3.54, 20.15], [-7.21, 5.94, 20.19], [-9.43, 1.64, 21.09], [-6.75, 1.63, 21.3], [-10.84, 0.63, 21.35], [-11.68, 4.06, 21.49], [-9.47, 5.21, 21.65], [-12.2, 6.39, 22.82], [-8.27, 1.17, 23.14], [-9.14, 4.46, 23.21], [-7.65, 3.53, 23.29], [-10.54, 3.47, 23.51], [-8.98, 5.88, 24.25], [-6.54, 1.6, 24.65], [-12.72, 6.59, 24.56], [-0.88, 3.25, 24.93], [-11.88, 5.13, 25.21], [-9.53, 1.0, 24.99], [-8.09, 3.35, 25.96], [-10.73, 3.0, 26.31], [-9.15, 2.0, 26.46], [-9.83, 5.13, 26.35], [-8.21, 0.57, 27.12], [-7.76, 4.06, 46.57], [-6.99, 0.54, 46.45], [-5.2, 1.19, 45.79], [-8.67, 0.09, 45.42], [-5.99, 2.61, 44.75], [-6.53, 6.36, 44.54], [-3.46, 1.93, 43.91], [-7.32, 0.38, 43.62], [-7.39, 2.36, 43.01], [-8.17, 5.59, 42.59], [-5.61, 2.26, 42.1], [-8.85, 1.7, 41.66], [-7.6, 3.89, 41.3], [-6.88, 0.0, 40.81], [-5.11, 1.19, 40.32], [-8.69, 0.16, 39.94], [-6.26, 2.53, 39.42], [-6.72, 6.33, 38.88], [-3.7, 1.91, 38.72], [-7.52, 0.32, 38.18], [-7.43, 2.37, 37.65], [-8.12, 5.61, 37.27], [-5.62, 2.21, 36.78], [-8.84, 1.69, 36.23], [-7.59, 3.9, 36.05], [-6.88, 0.0, 35.5], [-5.11, 1.19, 35.01], [-8.69, 0.16, 34.63], [-6.26, 2.53, 34.1], [-6.7, 6.32, 33.59], [-3.7, 1.91, 33.29], [-7.46, 0.4, 32.87], [-7.47, 2.38, 32.3], [-8.13, 5.67, 31.94], [-5.72, 2.57, 31.27], [-8.92, 1.79, 30.94], [-7.82, 4.0, 30.58], [-6.82, 0.17, 30.16], [-5.03, 0.86, 29.39], [-8.51, 0.44, 29.14], [-6.2, 2.3, 28.63], [-6.44, 5.75, 28.34], [-12.03, 6.27, 46.57], [-11.26, 2.74, 46.45], [-9.47, 3.4, 45.79], [-1.89, 2.3, 45.42], [-10.26, 4.82, 44.75], [-9.04, 1.94, 44.54], [-7.73, 4.14, 43.91], [-11.6, 2.59, 43.62], [-11.66, 4.57, 43.01], [-10.68, 1.17, 42.59], [-9.88, 4.47, 42.1], [-2.07, 3.91, 41.66], [-11.87, 6.1, 41.3], [-11.15, 2.21, 40.81], [-9.38, 3.4, 40.32], [-1.91, 2.37, 39.94], [-10.54, 4.74, 39.42], [-9.22, 1.91, 38.88], [-7.97, 4.12, 38.72], [-0.74, 2.53, 38.18], [-11.7, 4.58, 37.65], [-10.63, 1.19, 37.27], [-9.89, 4.42, 36.78], [-2.06, 3.9, 36.23], [-11.86, 6.1, 36.05], [-11.15, 2.21, 35.5], [-9.38, 3.4, 35.01], [-1.91, 2.37, 34.63], [-10.54, 4.74, 34.1], [-9.22, 1.91, 33.59], [-7.97, 4.14, 33.34], [-0.71, 2.47, 32.87], [-11.75, 4.47, 32.41], [-10.68, 1.13, 31.82], [-10.02, 4.7, 31.48], [-2.16, 4.08, 31.11], [-11.91, 6.35, 30.2], [-11.32, 2.42, 30.22], [-9.71, 3.57, 29.76], [-1.92, 2.08, 29.1], [-10.06, 5.09, 28.6], [-9.3, 2.27, 28.32], [-3.49, 1.85, 46.57], [-4.48, 4.95, 46.45], [-2.7, 5.61, 45.79], [-6.16, 4.51, 45.42], [-1.72, 0.4, 44.75], [-2.26, 4.15, 44.54], [-12.0, 6.35, 43.91], [-4.82, 4.8, 43.62], [-3.12, 0.15, 43.01], [-3.9, 3.38, 42.59], [-1.34, 0.05, 42.1], [-6.35, 6.12, 41.66], [-3.33, 1.68, 41.3], [-4.37, 4.42, 40.81], [-2.6, 5.61, 40.32], [-6.18, 4.58, 39.94], [-1.99, 0.32, 39.42], [-2.44, 4.12, 38.88], [-12.24, 6.33, 38.72], [-5.01, 4.74, 38.18], [-3.16, 0.16, 37.65], [-3.85, 3.4, 37.27], [-1.35, 0.0, 36.78], [-6.33, 6.11, 36.23], [-3.32, 1.69, 36.05], [-4.37, 4.42, 35.5], [-2.6, 5.61, 35.01], [-6.18, 4.58, 34.63], [-1.99, 0.32, 34.1], [-2.43, 4.09, 33.65], [-12.24, 6.31, 33.29], [-4.93, 4.78, 32.86], [-3.13, 0.15, 32.3], [-3.91, 3.4, 31.88], [-1.38, 0.1, 31.28], [-6.35, 6.13, 31.01], [-3.37, 1.69, 30.49], [-4.34, 4.47, 30.01], [-2.56, 5.43, 29.54], [-6.17, 4.08, 29.44], [-1.41, 0.27, 28.28], [-1.99, 3.91, 28.42]], "relaxed_positions_A": [[-3.09, 0.92, 7.19], [-3.66, 2.8, 8.26], [-4.53, 6.35, 8.35], [-3.13, 5.21, 8.35], [-5.78, 5.15, 8.68], [-2.54, 0.82, 9.78], [-1.78, 3.25, 9.39], [-1.05, 1.82, 10.15], [-1.8, 5.15, 9.68], [-5.5, 0.38, 10.0], [-4.85, 2.69, 10.35], [-3.17, 4.96, 11.12], [-6.13, 5.05, 11.37], [-4.67, 4.09, 11.42], [-3.84, 0.79, 11.59], [-1.59, 2.13, 11.86], [-4.35, 3.32, 13.01], [-2.13, 4.5, 13.2], [-1.21, 1.3, 13.34], [-5.3, 0.31, 13.39], [-2.62, 0.29, 13.6], [-1.07, 2.62, 14.49], [-5.87, 5.02, 14.53], [-4.94, 3.5, 14.88], [-4.05, 0.18, 14.88], [-4.0, 1.97, 15.22], [-3.27, 4.38, 15.26], [-5.49, 0.08, 16.15], [-2.81, 0.06, 16.36], [-3.14, 5.69, 16.41], [-2.22, 2.5, 16.55], [-5.52, 3.67, 16.74], [-2.76, 4.89, 17.94], [-6.07, 6.06, 18.13], [-5.15, 2.87, 18.27], [-3.71, 1.87, 18.32], [-1.03, 1.86, 18.53], [-5.01, 4.18, 19.43], [-4.28, 6.58, 19.47], [-3.35, 5.06, 19.81], [-2.47, 1.75, 19.81], [-2.42, 3.54, 20.15], [-1.69, 5.94, 20.19], [-3.9, 1.64, 21.09], [-1.22, 1.63, 21.3], [-5.31, 0.63, 21.35], [-6.16, 4.06, 21.49], [-3.94, 5.21, 21.72], [-6.65, 6.52, 22.88], [-2.69, 1.08, 23.12], [-3.59, 4.42, 23.29], [-2.14, 3.43, 23.25], [-5.09, 3.56, 23.58], [-3.41, 5.76, 24.43], [-1.0, 1.44, 24.54], [-5.55, 0.13, 24.55], [-6.54, 3.47, 24.94], [-6.59, 5.31, 25.27], [-4.01, 1.03, 25.19], [-2.47, 3.28, 25.85], [-5.22, 3.54, 26.29], [-3.88, 2.43, 26.28], [-4.79, 5.94, 26.6], [-3.67, 1.65, 27.85], [-8.61, 0.92, 7.19], [-9.19, 2.8, 8.26], [-10.05, 6.35, 8.35], [-8.65, 5.21, 8.35], [-11.3, 5.15, 8.68], [-8.07, 0.82, 9.78], [-7.31, 3.25, 9.39], [-6.57, 1.82, 10.15], [-7.33, 5.15, 9.68], [-11.02, 0.38, 10.0], [-10.37, 2.69, 10.35], [-8.7, 4.96, 11.12], [-11.66, 5.05, 11.37], [-10.19, 4.09, 11.42], [-9.37, 0.79, 11.59], [-7.12, 2.13, 11.86], [-9.87, 3.32, 13.01], [-7.66, 4.5, 13.2], [-6.74, 1.3, 13.34], [-10.82, 0.31, 13.39], [-8.14, 0.29, 13.6], [-6.6, 2.62, 14.49], [-11.39, 5.02, 14.53], [-10.46, 3.5, 14.88], [-9.58, 0.18, 14.88], [-9.53, 1.97, 15.22], [-8.8, 4.38, 15.26], [-11.02, 0.08, 16.15], [-8.33, 0.06, 16.36], [-8.66, 5.69, 16.41], [-7.74, 2.5, 16.55], [-11.05, 3.67, 16.74], [-8.29, 4.89, 17.94], [-11.6, 6.06, 18.13], [-10.68, 2.87, 18.27], [-9.24, 1.87, 18.32], [-6.56, 1.86, 18.53], [-10.54, 4.18, 19.43], [-9.81, 6.58, 19.47], [-8.88, 5.06, 19.81], [-7.99, 1.75, 19.81], [-7.94, 3.54, 20.15], [-7.21, 5.94, 20.19], [-9.43, 1.64, 21.09], [-6.75, 1.63, 21.3], [-10.84, 0.63, 21.35], [-11.68, 4.06, 21.49], [-9.47, 5.21, 21.65], [-12.2, 6.39, 22.82], [-8.27, 1.17, 23.14], [-9.14, 4.46, 23.21], [-7.65, 3.54, 23.29], [-10.55, 3.48, 23.51], [-8.98, 5.89, 24.24], [-6.54, 1.6, 24.66], [-12.72, 6.6, 24.56], [-0.88, 3.25, 24.93], [-11.88, 5.13, 25.2], [-9.53, 1.01, 24.99], [-8.09, 3.34, 25.95], [-10.73, 2.99, 26.31], [-9.15, 2.0, 26.46], [-9.84, 5.13, 26.35], [-8.21, 0.57, 27.12], [-7.76, 4.06, 46.56], [-6.98, 0.53, 46.44], [-5.2, 1.18, 45.78], [-8.66, 0.08, 45.41], [-5.99, 2.6, 44.74], [-6.53, 6.35, 44.53], [-3.46, 1.92, 43.9], [-7.32, 0.38, 43.61], [-7.39, 2.35, 43.0], [-8.17, 5.58, 42.58], [-5.61, 2.26, 42.09], [-8.85, 1.7, 41.65], [-7.6, 3.89, 41.29], [-6.87, -0.0, 40.8], [-5.1, 1.19, 40.32], [-8.68, 0.16, 39.93], [-6.26, 2.52, 39.41], [-6.71, 6.32, 38.87], [-3.7, 1.9, 38.71], [-7.51, 0.31, 38.17], [-7.43, 2.36, 37.64], [-8.12, 5.6, 37.26], [-5.62, 2.21, 36.78], [-8.84, 1.68, 36.22], [-7.59, 3.89, 36.04], [-6.87, -0.0, 35.49], [-5.1, 1.19, 35.0], [-8.68, 0.16, 34.62], [-6.26, 2.52, 34.1], [-6.7, 6.32, 33.58], [-3.7, 1.91, 33.29], [-7.46, 0.39, 32.86], [-7.46, 2.38, 32.3], [-8.13, 5.67, 31.94], [-5.71, 2.55, 31.27], [-8.92, 1.79, 30.93], [-7.82, 3.99, 30.59], [-6.82, 0.17, 30.18], [-5.03, 0.88, 29.41], [-8.5, 0.45, 29.15], [-6.23, 2.31, 28.65], [-6.44, 5.76, 28.35], [-12.03, 6.27, 46.56], [-11.26, 2.74, 46.44], [-9.47, 3.39, 45.78], [-1.88, 2.29, 45.41], [-10.26, 4.81, 44.74], [-9.03, 1.94, 44.53], [-7.73, 4.13, 43.9], [-11.6, 2.59, 43.61], [-11.66, 4.56, 43.0], [-10.67, 1.17, 42.58], [-9.88, 4.47, 42.09], [-2.07, 3.91, 41.65], [-11.87, 6.1, 41.29], [-11.15, 2.21, 40.8], [-9.38, 3.39, 40.32], [-1.9, 2.37, 39.93], [-10.53, 4.73, 39.41], [-9.22, 1.9, 38.87], [-7.97, 4.11, 38.71], [-0.73, 2.52, 38.17], [-11.7, 4.57, 37.64], [-10.63, 1.18, 37.26], [-9.89, 4.41, 36.78], [-2.06, 3.89, 36.22], [-11.86, 6.1, 36.04], [-11.15, 2.21, 35.49], [-9.38, 3.39, 35.0], [-1.9, 2.37, 34.62], [-10.53, 4.73, 34.1], [-9.22, 1.9, 33.58], [-7.97, 4.13, 33.33], [-0.71, 2.47, 32.86], [-11.74, 4.47, 32.41], [-10.68, 1.13, 31.81], [-10.02, 4.71, 31.47], [-2.15, 4.07, 31.09], [-11.91, 6.36, 30.19], [-11.32, 2.43, 30.22], [-9.7, 3.58, 29.76], [-1.92, 2.1, 29.1], [-10.05, 5.1, 28.61], [-9.3, 2.27, 28.31], [-3.49, 1.85, 46.56], [-4.48, 4.95, 46.44], [-2.69, 5.6, 45.78], [-6.16, 4.5, 45.41], [-1.72, 0.39, 44.74], [-2.25, 4.14, 44.53], [-12.0, 6.34, 43.9], [-4.82, 4.8, 43.61], [-3.12, 0.14, 43.0], [-3.89, 3.37, 42.58], [-1.34, 0.05, 42.09], [-6.35, 6.12, 41.65], [-3.32, 1.68, 41.29], [-4.37, 4.42, 40.8], [-2.6, 5.6, 40.32], [-6.18, 4.57, 39.93], [-1.99, 0.31, 39.41], [-2.44, 4.11, 38.87], [-12.24, 6.32, 38.71], [-5.01, 4.73, 38.17], [-3.16, 0.16, 37.64], [-3.85, 3.39, 37.26], [-1.35, -0.0, 36.78], [-6.33, 6.1, 36.22], [-3.31, 1.68, 36.04], [-4.37, 4.42, 35.49], [-2.6, 5.6, 35.0], [-6.18, 4.57, 34.62], [-1.99, 0.31, 34.1], [-2.44, 4.08, 33.64], [-12.24, 6.31, 33.28], [-4.94, 4.77, 32.85], [-3.12, 0.15, 32.29], [-3.89, 3.4, 31.88], [-1.38, 0.08, 31.29], [-6.34, 6.12, 31.0], [-3.35, 1.69, 30.5], [-4.33, 4.46, 29.99], [-2.56, 5.44, 29.53], [-6.17, 4.09, 29.45], [-1.42, 0.29, 28.28], [-1.98, 3.93, 28.41]], "largest_force_eV_per_A": 0.03}, "notes_on_the_results": {"warnings": ["HfO₂'s bare levels, and so the dipole, are those of its partly filled plane, and may be far from a real surface's. So may the line-up, where the crystals hardly bond.", "The joined cell has rearranged, moving an atom of O in CaGe₂O₅ by 1.3 Å, and another search could end elsewhere."]}, "run_times": ["structure search with the learned potential PET-MAD and D3 (254 atoms): 879 s on 16 vCPUs (AMD EPYC).", "r²SCAN+rVV10 potentials and edges of a bulk crystal in our DFT code, 2 runs (12 to 16 atoms): 7 to 10 s each on 16 vCPUs (AMD EPYC, Intel Xeon).", "HSE06 band edges of a bulk crystal in our DFT code, 2 runs (12 to 16 atoms): 11 to 16 s each on 16 vCPUs (AMD EPYC).", "r²SCAN+rVV10 relaxation of a slab in our DFT code, 7 runs (126 to 254 atoms): 213 to 3,171 s each on 16 vCPUs (Intel Xeon).", "r²SCAN+rVV10 single point of a slab in our DFT code, 7 runs (126 to 254 atoms): 84 to 737 s each on 16 vCPUs (Intel Xeon)."]}